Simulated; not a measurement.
{"formula": "Rb4VTe4", "space_group": "P4_2/nmc", "property": "orbital make-up of the electronic states", "method": {"name": "r²SCAN+rVV10, with Löwdin's projections of the states", "program": "our DFT code", "known_error": "In our tests on 61 crystals, our DFT code and VASP agreed within 0.05 eV on a centre and 1 point on a share nine times in ten, but another choice of orbitals often changes a share by 10 to 60% of itself, and typically moves a centre by 0.1 eV, or by 0.3 for an early metal's d and 0.7 for a metal's p."}, "notes": ["Our DFT code projects the states on free atoms' orbitals, made orthogonal by Löwdin's method, and our own script averages over energy, so counts and shares are approximate.", "A shell's centre is the mean energy of the middle 80% of its filled states, over all its element's atoms, and its marks are the means around their 10% and 90% points. Its count includes its share of the bonds, so a formally empty shell has one too.", "Energies are from the valence-band top, and states are counted down to −17 eV. A shell may have gaps between its marks, so its centre is a mean and needn't be a level. Weight in a distant band can pull a mark far out, and the centre too.", "The shares of the highest filled and the lowest empty state are means over any states that are degenerate with them. Those within 0.3 eV can differ, since a flatter band nearby can outweigh that state.", "The rest of the states lies in shells that aren't named, such as most elements' outer s, or in no orbital, as between the atoms. Most metals' empty p shells aren't projected on, so their neighbours' counts and shares take in part of that weight.", "These states are calculated without spin–orbit coupling, which would split Rb 4p and Te 5p.", "The remaining notes are on the crystal's structure and ground state.", "Without a U, the gap in r²SCAN+rVV10 of a compound with moments on an open d shell can be several times too narrow.", "r²SCAN+rVV10 can choose the wrong magnetic order, or give one to a crystal that really has none."], "caution": "The crystal's structure or ground state is in some doubt; see the notes after the results.", "structure": {"origin_choice": 2, "cell": {"a": 10.138, "c": 7.54}, "sites": [["Rb", "8g", 0.25, 0.0252, 0.5842], ["V", "2a", 0.75, 0.25, 0.75], ["Te", "8g", 0.25, 0.5362, 0.0669]], "relaxed_in": "r²SCAN+rVV10", "starting_structure": "a guess, made by putting other elements into another crystal's structure, and relaxing or resizing it with learned potentials"}, "values": {"filled_shells": {"Rb 4p": {"electrons_per_atom": 6.0, "centre_eV": -11.43, "lower_mark_eV": -11.6, "upper_mark_eV": -11.2}, "V 3d": {"electrons_per_atom": 3.7, "centre_eV": -1.89, "lower_mark_eV": -3.0, "upper_mark_eV": -0.3}, "Te 5s": {"electrons_per_atom": 1.8, "centre_eV": -10.13, "lower_mark_eV": -11.0, "upper_mark_eV": -10.0}, "Te 5p": {"electrons_per_atom": 4.9, "centre_eV": -1.68, "lower_mark_eV": -2.7, "upper_mark_eV": -0.7}}, "shares_within_0.3_eV_of_the_valence_band_top_percent": {"V 3d": 54, "Te 5p": 41, "the rest": 5}, "shares_within_0.3_eV_of_the_conduction_band_bottom_percent": {"V 3d": 65, "Te 5p": 30, "the rest": 5}, "shares_of_the_highest_filled_state_percent": {"V 3d": 53, "Te 5p": 44, "the rest": 4}, "shares_of_the_lowest_empty_state_percent": {"V 3d": 69, "Te 5p": 28, "the rest": 3}, "other_spins_edge_below_the_valence_band_top_eV": 0.64, "other_spins_edge_above_the_conduction_band_bottom_eV": 1.0, "top_and_bottom_have_opposite_spins": false}, "ground_state": {"method": "r²SCAN+rVV10", "program": "our DFT code", "energy_above_hull_meV_per_atom": 2, "magnetic_order": "ferromagnetic", "kind_of_order_is_decided_in_this_method": false}, "notes_on_the_results": {"notes": ["The highest energy at which Rb 4p holds most of the states is −11.29 eV, and the next band begins 0.60 eV above that.", "The remaining notes are on the crystal's structure and ground state.", "The magnetic order is undecided, since the lowest states are too close to rank with confidence. The spins lie 7.5 Å or more apart and hardly couple, so they would be paramagnetic at all but the lowest temperatures.", "The gap depends on the order: in r²SCAN+rVV10 and on the same k-points, another state, with opposed spins and no net moment, has a gap that is 0.06 eV wider."]}, "run_times": {"this_property": ["Our DFT code, r²SCAN+rVV10 single point with density of states (18 atoms, 36 k-points, 288-point k-mesh for the density of states, spin-polarised): 70 s on 16 vCPUs (AMD EPYC)."]}}